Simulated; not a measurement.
{"property": "cleavage with guests", "host": "Au", "host_structure": "fcc", "plane": "(1 1 1)", "guest": "In on Au sites", "coverage": "3.39 per nm², which is 1 in 4 of the plane's own cells", "series": ["The cleavage of fcc Au on (1 1 1), with guests on Au sites, 1 in 4 cells", "The cleavage of fcc Au on (1 1 1), with In on Au sites"], "definition": "The guests lie in an ordered sheet at the cut. The work of separation is the energy to part the crystal at a cut, per unit area, and so is the sum of the two new faces' energies. The rigid one moves the two sides apart with no atom relaxed, and the traction is its slope with the opening. The relaxed work's change for each guest is the guest's energy on the new face less that in the crystal, which is the segregation energy in Rice and Wang's theory of embrittlement. A negative one weakens the crystal. The number of guests is fixed, as in a fast fracture, and every cell is neutral. The relaxed work takes them from their lowest form in the crystal to their lowest on a face, and the rigid one parts the crystal as it has relaxed around them. The rigid values are those of one cut. The cut one layer further along, or one that leaves the guests on the other half, can be weaker. Other defects of the same atoms in the crystal, such as an interstitial guest beside a vacancy, weren't searched, and may be lower. The z axis is the plane's normal, so a slab's upper face is (1 1 1).", "method": "r²SCAN in VASP 6.6.1 (a patched build), on 28 sites that are 16.7 Å thick, in a cell of 5.83 × 5.83 Å at 60°, with about 12.5 Å of vacuum once they're apart. The learned potential PET-MAD ranked the plane's cuts, of which r²SCAN's lowest was taken, and searched the clean faces for a reconstruction in this cell. It then relaxed the guest from the faces' outermost Au sites, and from each sort of Au site in the crystal, in 22 relaxations. r²SCAN relaxed the lowest forms, and every value and structure here is DFT's. In the crystal the plane's lattice and the cell's lean were held, and its height relaxed on the coarser mesh, so the traction at no opening isn't quite zero. The guest was given no moment of its own in its relaxations. Proposed forms in which a layer peels off, or a whole dense plane of a clean face slides onto other sites, were left out, since in a metastable crystal they begin another phase. The slab's middle, with 4 of its atoms, was held as in the crystal. The rest was relaxed on 27 k-points, and the energy is on 81 k-points, with Methfessel–Paxton smearing of 0.3 eV and, where its faces differ, a dipole correction. A relaxation had that only if the slab has a gap and its two vacuum levels differ by over 1 eV. The closed cell has the same points in the plane, and its cut was opened by lengthening its third vector, with fewer points along that as it opens, which can move the curve's tail by up to 3% of the work. All values are from plane waves to 600 eV and the PAW datasets Au_sv_GW and In_d_GW. Stresses were corrected for the basis's Pulay stress. The clean cells were run without spin. PBEsol, RPBE and r²SCAN+rVV10 repeated the key energies, and the traction at r²SCAN's peak, as single points on its structures, strained to their own lattices, but for r²SCAN+rVV10, which is on r²SCAN's. The other functionals had the starting moments of r²SCAN's magnetic states, and tried no others. Bader's charges are from critic2. Neighbours are listed out to 3.56 Å, or to 1.22 times the nearest one's distance if that is more, and gaps are those on the k-mesh. There is no spin–orbit coupling, zero-point motion or temperature.", "known_errors": "On the cases calculated so far, the main method missed its check against published measurements, most of them taken from abstracts or at second hand: against solutes' measured enthalpies of segregation to elements' surfaces, the sign was right in 63 of 69. The size was off by 85% (0.33 eV) at the median of 30, and typically 1.7 times the measured one, and the order was right in 87% of the pairs whose measurements differ by over 30%. In a few tests, a finer k-mesh, a thicker slab or single points in a second code, our DFT code, moved a guest's change in the relaxed work by about 0.01 eV, or under 1% of its cell's work. A harder search of 9 random cases moved none by over 0.01 eV. Those forms are included, but a face, or a guest on a site, may have a lower one too. The changes in the rigid work and the traction depend far more on the guest's form, and on how it lies to the cut: with N in AlN, two equally low forms give the first as 0.0 and −1.0 eV. ", "change_in_the_relaxed_work_eV_per_guest": {"r2SCAN": -0.59, "PBEsol": -0.57, "RPBE": -0.47, "r2SCAN+rVV10": -0.6}, "agreement_on_that_change": "The methods agree on the sign. They span 0.13 eV, or 23% of their mean size.", "change_in_the_relaxed_work_percent": {"r2SCAN": -17.9, "PBEsol": -15.7, "RPBE": -22.7, "r2SCAN+rVV10": -13.4}, "change_in_the_rigid_work_eV_per_guest": {"r2SCAN": -0.55, "PBEsol": -0.52, "RPBE": -0.41, "r2SCAN+rVV10": -0.59}, "change_in_the_peak_traction_percent": {"r2SCAN": -19.0, "PBEsol": -16.2, "RPBE": -20.1, "r2SCAN+rVV10": -16.9}, "agreement_on_the_traction's_change": "The methods agree on the sign. They span 3.9 percentage points, or 22% of their mean size.", "relaxed_work_of_separation_J_per_m2": {"with_guests": {"r2SCAN": 1.469, "PBEsol": 1.69, "RPBE": 0.832, "r2SCAN+rVV10": 2.11}, "clean": {"r2SCAN": 1.788, "PBEsol": 2.0, "RPBE": 1.076, "r2SCAN+rVV10": 2.43}}, "peak_traction_GPa": {"with_guests": {"r2SCAN": 10.5, "PBEsol": 13.0, "RPBE": 7.8, "r2SCAN+rVV10": 12.6}, "clean": {"r2SCAN": 12.9, "PBEsol": 15.5, "RPBE": 9.77, "r2SCAN+rVV10": 15.2}}, "cut": {"bonds_broken_in_the_cell": "12 Au–Au of 2.92 Å", "outermost_atoms": "4 Au on both faces", "gap_between_its_atomic_planes_ang": 2.38}, "perfect_crystal_r2SCAN": {"space_group": "Fm-3m (225)", "conventional_cell_to_which_the_indices_refer": {"a_ang": 4.125}, "atoms": [{"element": "Au", "neighbours_ang": "12 Au at 2.917", "bader_charge_e": 0.0}]}, "guest_in_the_crystal_r2SCAN": {"distance_from_the_cut's_middle_ang": 1.21, "neighbours_ang": "6 Au at 2.917, 6 Au at 2.949", "bader_charge_e": 0.94, "expansion_along_the_normal_ang": 0.1, "starts_on_the_coarser_mesh": [{"start": "one of the search's", "ended": "as the one given"}], "structure": {"cell_ang": [[5.834, 0.0, 0.0], [2.917, 5.052, 0.0], [-2.917, -1.684, 16.773]], "atoms_ang": ["Au 1.458 0.842 1.228", "Au 2.918 1.685 3.614", "Au 4.375 2.526 5.999", "Au 5.833 3.368 8.379", "Au 7.292 4.210 10.758", "Au 8.749 5.051 13.155", "Au 2.915 3.369 1.222", "Au 4.375 4.209 3.614", "Au 5.833 5.052 5.998", "Au 7.292 5.895 8.379", "Au 8.751 6.736 10.763", "Au 10.209 7.580 13.155", "Au 11.667 8.420 15.575", "Au 4.375 0.840 1.222", "Au 5.833 1.685 3.614", "Au 7.292 2.526 5.998", "Au 8.751 3.368 8.379", "Au 10.209 4.211 10.763", "Au 11.669 5.051 13.155", "Au 13.126 5.894 15.575", "Au 5.835 3.369 1.222", "Au 7.292 4.210 3.618", "Au 8.751 5.052 5.998", "Au 10.209 5.894 8.378", "Au 11.666 6.736 10.763", "Au 13.126 7.578 13.149", "Au 14.584 8.420 15.575", "In 10.209 5.894 15.575"]}}, "guest_on_a_face_r2SCAN": {"face": "upper", "height_over_the_host's_outermost_atom_ang": 0.23, "neighbours_ang": "6 Au at 2.926, 1 Au at 3.154, 2 Au at 3.164", "bader_charge_e": 0.77, "work_function_eV": {"upper_face": 4.83, "lower_face": 5.18}, "starts_on_the_coarser_mesh": [{"start": "one of the search's", "ended": "as the one given"}], "structure": {"cell_ang": [[5.834, 0.0, 0.0], [2.917, 5.052, 0.0], [0.0, 0.0, 26.8]], "atoms_ang": ["Au 1.462 0.842 6.239", "Au 2.920 1.684 8.649", "Au 4.379 2.527 11.019", "Au 5.837 3.368 13.395", "Au 7.296 4.209 15.775", "Au 8.762 5.058 18.165", "Au 2.921 3.367 6.245", "Au 4.379 4.211 8.648", "Au 5.838 5.052 11.020", "Au 7.296 5.894 13.395", "Au 8.753 6.737 15.781", "Au 10.212 7.568 18.168", "Au 11.671 8.430 20.618", "Au 4.379 0.843 6.245", "Au 5.838 1.684 8.649", "Au 7.296 2.527 11.020", "Au 8.754 3.368 13.395", "Au 10.212 4.208 15.781", "Au 11.663 5.058 18.165", "Au 13.129 5.904 20.618", "Au 5.836 3.367 6.245", "Au 7.296 4.210 8.648", "Au 8.753 5.052 11.020", "Au 10.212 5.894 13.395", "Au 11.672 6.737 15.781", "Au 13.129 7.580 18.164", "Au 14.587 8.430 20.618", "In 10.212 5.904 20.847"]}}, "clean_slab_r2SCAN": {"work_function_eV": 5.15, "largest_move_from_the_crystal's_sites_ang": 0.03}, "rigid_opening_with_guests_r2SCAN": {"columns": ["opening_ang", "energy_J_per_m2", "traction_GPa"], "rows": ["0 | 0.0 | -0.01", "0.25 | 0.131 | 9.05", "0.45 | 0.329 | 10.5", "0.65 | 0.532 | 9.91", "0.9 | 0.759 | 8.36", "1.4 | 1.093 | 5.23", "2.2 | 1.363 | 2.02", "apart | 1.499 | –"]}, "rigid_opening_clean_r2SCAN": {"columns": ["opening_ang", "energy_J_per_m2", "traction_GPa"], "rows": ["0 | 0.0 | 0.48", "0.25 | 0.179 | 11.4", "0.45 | 0.428 | 12.9", "0.65 | 0.68 | 12.1", "0.9 | 0.954 | 10.0", "1.4 | 1.346 | 6.0", "2.2 | 1.649 | 2.31", "apart | 1.796 | –"]}, "run_times": ["r²SCAN relaxation of the crystal, in VASP (1 atoms): 191 s on 16 vCPUs (Intel Xeon).", "a search of cuts and their faces on the learned potential PET-MAD (7 atoms): 45 s on 16 vCPUs (Intel Xeon).", "r²SCAN relaxation of a slab, in VASP (7 atoms): 175 s on 16 vCPUs (AMD EPYC).", "r²SCAN relaxation of a slab, from a shake, in VASP (7 atoms): 992 s on 16 vCPUs (AMD EPYC).", "a search of faces in a wider cell on the learned potential PET-MAD (28 atoms): 192 s on 16 vCPUs (AMD EPYC).", "r²SCAN relaxation of a slab, in VASP, 2 runs (28 atoms): 1,002 to 5,880 s each on 32 vCPUs (AMD EPYC).", "r²SCAN relaxation of a slab, from a shake, in VASP (28 atoms): 2,520 s on 32 vCPUs (Intel Xeon).", "a search of a guest's sites on the learned potential PET-MAD (28 atoms): 100 s on 16 vCPUs (AMD EPYC).", "r²SCAN single point of the closed cell, in VASP, 3 runs (28 atoms): 578 to 1,271 s each on 32 vCPUs (AMD EPYC).", "r²SCAN single point of a slab, in VASP, 4 runs (28 atoms): 891 to 2,116 s each on 32 vCPUs (AMD EPYC).", "r²SCAN single point of a partly opened cut, in VASP, 12 runs (28 atoms): 929 to 1,706 s each on 32 vCPUs (AMD EPYC, Intel Xeon).", "PBEsol relaxation of the crystal, in VASP (1 atoms): 60 s on 16 vCPUs (AMD EPYC).", "PBEsol single point of the closed cell, in VASP, 2 runs (28 atoms): 647 to 688 s each on 32 vCPUs (AMD EPYC).", "PBEsol single point of a slab, in VASP, 4 runs (28 atoms): 378 to 1,828 s each on 32 vCPUs (AMD EPYC, Intel Xeon).", "PBEsol single point of a partly opened cut, in VASP, 2 runs (28 atoms): 486 to 778 s each on 32 vCPUs (AMD EPYC).", "RPBE relaxation of the crystal, in VASP (1 atoms): 42 s on 16 vCPUs (Intel Xeon).", "RPBE single point of the closed cell, in VASP, 2 runs (28 atoms): 582 to 1,308 s each on 32 vCPUs (AMD EPYC, Intel Xeon).", "RPBE single point of a slab, in VASP, 4 runs (28 atoms): 604 to 1,444 s each on 32 vCPUs (AMD EPYC, Intel Xeon).", "RPBE single point of a partly opened cut, in VASP, 2 runs (28 atoms): 865 to 866 s each on 32 vCPUs (AMD EPYC).", "r²SCAN+rVV10 single point of the closed cell, in VASP, 2 runs (28 atoms): 897 to 997 s each on 32 vCPUs (AMD EPYC).", "r²SCAN+rVV10 single point of a slab, in VASP, 4 runs (28 atoms): 992 to 3,191 s each on 32 vCPUs (AMD EPYC).", "r²SCAN+rVV10 single point of a partly opened cut, in VASP, 2 runs (28 atoms): 1,128 to 1,276 s each on 32 vCPUs (AMD EPYC).", "r²SCAN relaxation of the crystal with its guest, in VASP (28 atoms): 738 s on 32 vCPUs (Intel Xeon)."]}